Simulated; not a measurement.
{"property": "migration barrier, by several methods", "host": "Si", "host_structure": "diamond-cubic", "defect": "interstitial H", "charge": -1, "unpaired_electrons": 0, "definition": "The highest point of the lowest path that was found on which the guest can travel without end in at least one direction, counted from the defect's lowest form (a form is a relaxed local minimum), at a fixed charge and spin. As for diffusion in equilibrium, the path needn't pass through that form, though a guest that starts there has to get out of it first. The guest may take a host atom's site while that atom stays beside it (within 3.3 Å for the lowest form, unless the path has a lower one, and about 4.7 Å on the way, or 0.3 Å more in the larger cell). It leaves out the energy to form the defect, and any trapping at others. That path is r²SCAN's, for travel in all three dimensions. A rough first look in r²SCAN tried the charges +1 and −1. This one was taken as the lowest of those over part of the gap. It needn't be the stable one at a given Fermi level.", "in_every_method": "The structures are r²SCAN's, in fixed supercells on the host's r²SCAN lattice, and the other methods' values are at those. A method shares the doubts of those that it builds on. There is no zero-point, thermal or spin–orbit term, and the two functionals have no added dispersion term. The values are for supercells with no spin polarisation, and a state with opposite moments on two parts of the defect can be lower. A charged cell has a uniform background, and no correction, which would nearly cancel in a barrier.", "check_against_measurements": "The measured barriers were of guests and vacancies, mostly in silicon, all under 2.1 eV, and none of a halogen. RPA+ and CCSD(T) came no nearer than r²SCAN. The search can miss a lower form or path, which no later method would mend, and a measured barrier can include trapping or be along a harder direction.", "methods": [{"method": "r²SCAN", "program": "dft", "how": "Plane-wave PAW DFT, on the host's r²SCAN lattice, with the supercell fixed and all atoms free. Forms were relaxed from many starts and joined by climbing-image elastic bands, in r²SCAN at 420 eV, in 64 sites with 2×2×2 k-points. The search then went on from its low forms and hops in 216 sites with one mean-value k-point. In all it took 47 relaxations and 38 bands in r²SCAN. r²SCAN's barrier is from single points on the deciding structures, at 520 eV with 2×2×2 k-points. Those runs were made earlier, and aren't among the times below.", "known_error": "It missed 20 measured barriers in covalent semiconductors by 0.11 eV on average (at worst 0.75 too low).", "barrier_eV": 0.41}, {"method": "HSE06", "program": "dft", "how": "r²SCAN's value, plus the change from r²SCAN to HSE06 in self-consistent single points, in 64 sites at 520 eV with 2×2×2 k-points.", "known_error": "It missed 20 measured barriers in covalent semiconductors by 0.14 eV on average (at worst 0.76 too low).", "barrier_eV": 0.46}, {"method": "RPA+ on r²SCAN's orbitals", "program": "dft", "how": "r²SCAN's value, plus the change from r²SCAN to exact exchange with random-phase correlation and a local short-range correction, evaluated once on r²SCAN's orbitals. That is for the whole cell of 64 sites at 500 eV, without the cores' correlation, at the one k-point (½, ½, 0).", "known_error": "It missed 19 measured barriers in covalent semiconductors by 0.11 eV on average (at worst 0.78 too low). Another k-point moved its change by up to 0.24 eV in a test with a small gap, and by 0.03 or less in four others.", "barrier_eV": 0.47, "each_run_with_its_scf": ["6.0 minutes on 32 vCPUs, with 13 GiB", "5.8 minutes on 32 vCPUs, with 13 GiB"]}, {"method": "RPA+ on HSE06's orbitals", "program": "dft", "how": "HSE06's value, plus the change from HSE06 to exact exchange with random-phase correlation and a local short-range correction, evaluated once on HSE06's orbitals. That is for the whole cell of 64 sites at 500 eV, without the cores' correlation, at the one k-point (½, ½, 0).", "known_error": "It missed 20 measured barriers in covalent semiconductors by 0.11 eV on average (at worst 0.77 too low). Other k-points moved its change by up to 0.05 eV in five hops in Si and Ge.", "barrier_eV": 0.47, "each_run_with_its_scf": ["6.0 minutes on 32 vCPUs, with 17 GiB", "7.0 minutes on 32 vCPUs, with 17 GiB"]}, {"method": "CCSD(T) embedded in RPA+", "program": "dft", "how": "The value in RPA+ on HSE06's orbitals, plus the change when coupled cluster with singles, doubles and perturbative triples replaces it for 58 electrons on and around 1 H and 10 Si, in the same cell and at the same k-point. It keeps about 8 to 11 virtual natural orbitals for each occupied one, with an MP2 correction for more. The rest of the crystal stays in RPA+.", "known_error": "It missed 20 measured barriers in covalent semiconductors by 0.11 eV on average (at worst 0.73 too low). A larger region or more virtual orbitals moved it by up to 0.03 eV in five simple closed-shell hops.", "barrier_eV": 0.45, "each_run_with_its_scf_and_rpa": ["28.3 minutes on 32 vCPUs, with 38 GiB", "35.5 minutes on 32 vCPUs, with 39 GiB"]}], "warnings_in_those_runs": {"correlation_precision": "With these settings, the correlated method runs partly below double precision."}, "structures": {"about": "r²SCAN's places in the smaller cell, in Å, of the atoms near the change, at the minimum and then at the saddle, where like atoms are paired by nearness. The saddle needn't lie beside the minimum, so the arrows needn't show a single hop, and an atom's periodic image may be nearer to the guest than the place that is shown. A star marks CCSD(T)'s region.", "unit_cell_ang": [[5.444, 0.0, 0.0], [0.0, 5.444, 0.0], [0.0, 0.0, 5.444]], "supercell_ang": [[0.0, -10.888, 0.0], [-10.888, 0.0, 0.0], [0.0, 0.0, -10.888]], "atoms": ["H* 0.00 0.00 0.00 → -0.86 0.49 0.49", "Si* 0.98 0.98 0.98 → 1.16 1.18 1.17", "Si* -0.21 -0.22 2.59 → -0.18 -0.20 2.51", "Si* -0.21 2.59 -0.22 → -0.18 2.51 -0.20", "Si* -1.54 1.17 -1.54 → -1.55 1.17 -1.53", "Si* -1.54 -1.54 1.18 → -1.55 -1.54 1.17", "Si* -2.90 -0.18 -0.18 → -2.89 -0.20 -0.20", "Si* 1.18 -1.55 -1.55 → 1.16 -1.54 -1.54", "Si* 2.59 -0.22 -0.22 → 2.53 -0.18 -0.18", "Si* -0.18 -2.90 -0.19 → -0.20 -2.91 -0.18", "Si* -0.18 -0.19 -2.90 → -0.20 -0.18 -2.91"]}, "run_times": ["r²SCAN single point, in the DFT code, 2 runs (65 atoms): 11 to 13 s each on 16 vCPUs (AMD EPYC).", "HSE06 single point, in the DFT code, 2 runs (65 atoms): 79 to 80 s each on 16 vCPUs (Intel Xeon).", "RPA+ single point on r²SCAN's orbitals, in the DFT code, 2 runs (65 atoms): 350 to 365 s each on 32 vCPUs (AMD EPYC).", "RPA+ single point on HSE06's orbitals, in the DFT code, 2 runs (65 atoms): 358 to 421 s each on 32 vCPUs (AMD EPYC).", "CCSD(T) within RPA+ single point on HSE06's orbitals, in the DFT code, 2 runs (65 atoms): 1,701 to 2,135 s each on 32 vCPUs (AMD EPYC)."]}